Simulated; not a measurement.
{"formula": "Ra2GdTaO6", "space_group": "Fm-3m", "property": "effective masses", "method": {"name": "r²SCAN without spin–orbit coupling or phonons, as the bare bands' conductivity masses, averaged over each edge's carriers at 300 K", "program": "The DFT code and BoltzTraP2 26.3.1", "known_error": "We have no test on magnets, whose masses depend strongly on the functional."}, "notes": ["The distance to the next band is the least at one k-point, among the states within 0.1 eV of the edge.", "A density-of-states mass is that of one band with both spins which would hold as many carriers.", "Spin–orbit coupling on its heavy atoms can change the masses markedly.", "The moments are held in their order, which a real crystal may have lost at 300 K. Another order, even of nearly the same energy, can halve or double a heavy mass.", "The remaining notes are on the crystal's structure and ground state.", "Nearly all the compounds of Ra from which the hull is built are copies of like elements' compounds, so a missing competing phase is likelier than usual.", "In a wide-gap oxide of Ti, V, Nb, Ta, Mo or W, the gap in r²SCAN is typically 0 to 15% below the measured edge of absorption, by our tests.", "With spin–orbit coupling a gap in r²SCAN is usually too narrow, so it needn't be nearer the real one than the gap without.", "r²SCAN can choose the wrong magnetic order, or give one to a crystal that really has none."], "caution": "Some of these results are doubtful; see the notes after them.", "structure": {"cell": {"a": 8.595}, "sites": [["Ra", "8c", 0.25, 0.25, 0.25], ["Gd", "4a", 0, 0, 0], ["Ta", "4b", 0.5, 0.5, 0.5], ["O", "24e", 0.2669, 0, 0]], "relaxed_in": "r²SCAN", "starting_structure": "a guess, made by putting other elements into another crystal's structure, with its cell estimated from like compounds, by learned potentials and a fit to DFT's volumes"}, "values": {"electron_mass_mₑ": 0.63, "electron_density_of_states_mass_mₑ": 2.9, "effective_density_of_conduction_states_at_300_K_per_cm3": 1.2e+20, "conduction_bottom_at": "X", "distance_to_the_next_conduction_band_of_its_spin_eV": 0.0, "distance_to_the_conduction_bottom_of_the_other_spin_eV": 0.21, "hole_mass_mₑ": 1.4, "hole_density_of_states_mass_mₑ": 3.2, "effective_density_of_valence_states_at_300_K_per_cm3": 1.4e+20, "valence_top_at": "Γ", "distance_to_the_next_valence_band_of_its_spin_eV": 0.0, "distance_to_the_valence_top_of_the_other_spin_eV": 0.11}, "ground_state": {"method": "r²SCAN", "program": "dft", "energy_above_hull_meV_per_atom": 0, "magnetic_order": "ferromagnetic", "kind_of_order_is_decided_in_this_method": false}, "notes_on_the_results": {"notes": ["Three bands of one spin meet at the valence top, to within 5 meV.", "HSE06 puts the conduction bottom at Γ, so the electrons' masses may differ from these.", "The remaining notes are on the crystal's structure and ground state.", "The crystal's relaxation began in space group C2/m with 10 atoms in the primitive cell, and ended within 0.03 Å of the higher symmetry of space group Fm-3m.", "The magnetic order is undecided, since the lowest states are too close to rank with confidence.", "The gap depends on the order: in r²SCAN and on the same k-points, another state, with opposed spins and no net moment, has a gap that is 0.09 eV wider."]}, "run_times": {"this_property": ["r²SCAN single point with band energies, 2 runs (10 atoms, 6×6×6 k-mesh, spin-polarised): 60 s (bands at 2 k-points) and 82 s (bands at 20 k-points) on 4 vCPUs (Intel Xeon).", "r²SCAN single point with band energies, 5 runs (10 atoms, 6×6×6 k-mesh, spin-polarised): from 19 s (bands at 104 k-points) to 46 s (bands at 320 k-points) on 16 vCPUs (Intel Xeon), summing to 3.0 min.", "BoltzTraP2, band interpolation and Boltzmann transport (10 atoms, 18 bands, 582 irreducible k-points): 29 s on 4 vCPUs (AMD EPYC).", "Together these used 59 vCPU-minutes."]}}